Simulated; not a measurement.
{"material": "P-3m1 BaMg₂Sb₂(0001) on F-43m InAs(110)", "family": "junctions of semiconductors and insulators", "design": {"substrate": "InAs", "film": "BaMg2Sb2", "fit": 1}, "method": "One abrupt interface between two stoichiometric slabs in vacuum, at 0 K, with the film strained to the substrate. Indices are on the axes of each space group's standard setting. Each crystal was relaxed beforehand in r²SCAN+rVV10 in VASP. The learned potential PET-MAD ranked its faces and endings, and with D3 chose the arrangement, and but for magnetic metals and some other magnets set the film's thinning and inner displacements and each slab's far face, which DFT holds as they are. r²SCAN+rVV10 in our DFT code (PAW, 480 eV, dipole correction) relaxed up to 6 Å on each side of the interface, and the same atoms of each slab alone, for up to three pairs of endings. The values are those of the pair with the highest work of separation less the cost of its two cuts, which is the potential's less what the bare slabs gain in DFT. Band edges are those of the unstrained bulk crystals in HSE06, plus any spin–orbit shift from r²SCAN in VASP, lined up by the atoms' potentials in each slab's middle, and followed to the interface along any field there.", "check_against_measurements": {"summary": "The valence offsets were compared with published measurements on 103 pairs, whatever face was measured, and the conduction offsets on 40, many of them derived from measured gaps. They were 0.91 and 0.93 eV off (root mean square). Half of the valence offsets were within 0.38 eV, but 19 missed by over 1 eV, and the worst by 3.9 eV. Sorted afterwards, those with a face that is said to be made neutral by a partly filled plane, or with a warning of a field, did no better than predicting no change, and those with a gap of over 6 eV were about 1.2 eV off. The work and the dipole are unchecked. About a fifth of the library was added after this comparison: most of its magnets, ordered alloys and semimetals, every crystal of over 24 atoms, and those with Pr, Nd or a noble gas.", "properties": {"valence offset": {"bar": "missed, with a mean error in a change of 0.92 eV, against a bar of 0.35 and 1.76 for predicting no change", "least_change_taken_as_resolved": "0.95 eV"}, "conduction offset": {"bar": "missed, with a mean error in a change of 0.70 eV, against a bar of 0.35 and 1.42 for predicting no change", "least_change_taken_as_resolved": "0.95 eV"}}}, "known_limit": "Our DFT code often warns that a k-mesh, which is shifted off Γ, lacks the crystal's symmetry. For 107 bulk crystals with that warning, the HSE06 gaps were within 0.1 eV of VASP's. Its effect on the slabs is untested.", "warnings": ["Nothing tests how far the two crystals would react in time, or whether this interface could be grown. Other faces, endings or oxygen contents can give very different values."], "caution": "Some of these results are doubtful; see the notes after them.", "substrate": {"formula": "InAs", "space_group": "F-43m", "lattice_lengths_A": [6.088, 6.088, 6.088], "face": "(110)", "cells_in_the_ending": 1, "outer_planes_before_relaxing": "InAs, InAs at 2.2 Å", "on_the_relaxed_bare_face": "each element's outermost atom lies at a depth of 0.0 Å for As and 0.7 Å for In", "hse06_gap_eV": 0.29, "r2scan_rvv10_gap_without_spin_orbit_coupling_eV": 0.12, "spin_orbit_coupling_included": true, "bare_ionisation_energy_eV": 5.13, "bare_electron_affinity_eV": 4.84}, "film": {"formula": "BaMg2Sb2", "space_group": "P-3m1", "lattice_lengths_A": [4.776, 4.776, 8.149], "face": "(0001)", "cells_in_the_ending": 1, "outer_planes_before_relaxing": "Mg, Sb at 0.9 Å", "on_the_relaxed_bare_face": "each element's outermost atom lies at a depth of 0.0 Å for Mg, 0.5 Å for Sb and 2.7 Å for Ba", "note": "The lattice lengths are the unstrained crystal's, and the bare levels the strained film's.", "hse06_gap_eV": 1.17, "r2scan_rvv10_gap_without_spin_orbit_coupling_eV": 1.16, "spin_orbit_coupling_included": true, "bare_ionisation_energy_eV": 4.43, "bare_electron_affinity_eV": 3.26}, "fit": "5 cells of BaMg₂Sb₂(0001) on 4 of InAs(110), with [1-100] along [1-10], in 104.8 Å² and 163 atoms; the film is strained by +4.1% and +2.0% in the plane and −1.8% along its normal", "values": {"valence_offset_eV": -0.01, "conduction_offset_eV": 0.87, "work_of_separation_J_per_m2": 0.7, "shortest_distance_across_A": 2.55, "interface_dipole_eV": -0.7, "alignment": "between types I and II, as the two valence edges are nearly level"}, "standard_errors": {}, "definitions": {"valence_offset_eV": "The film's valence edge less the substrate's.", "conduction_offset_eV": "The film's conduction edge less the substrate's.", "work_of_separation_J_per_m2": "The energy to part the interface into two relaxed slabs, with the film still strained.", "shortest_distance_across_A": "The shortest distance between an atom of the substrate and one of the film.", "interface_dipole_eV": "How far joining raises the film's levels against the substrate's, from where a common vacuum level puts them."}, "search": ["the learned potential PET-MAD, with D3's dispersion, relaxed 32 placings, and has a work of separation of 0.71 J/m² for this one", "InAs ends, before relaxing and in one cell of its face, in InAs, InAs at 2.2 Å", "BaMg₂Sb₂ ends, before relaxing and in one cell of its face, in Mg, Sb at 0.9 Å"], "other_endings": [], "bonding": "shortest distance across 2.55 Å (Mg–As, the film's atom first); contacts within 1.17 times their covalent radii and 0.7 Å of both atoms' shortest: Mg–As 3.8 per nm² at 2.55–3.03 Å, Sb–In 2.9 per nm² at 2.94–3.06 Å, Mg–In 1.0 per nm² at 3.22 Å", "structure": {"cell_A": [[-8.609, 0.0, 0.0], [-4.305, -12.175, 0.0], [0.0, 0.0, 60.48]], "symbols": "In As In As In As In As In As In As In As In As In As In As In As In As In As In As In As In As In As In As In As In As In As In As In As In As In As In As In As In As In As In As In As In As In As In As In As In As In As In As In As In As In As In As In As In As Mg Sb Ba Sb Mg Mg Sb Ba Sb Mg Mg Sb Ba Sb Mg Mg Sb Ba Sb Mg Mg Sb Ba Sb Mg Mg Sb Ba Sb Mg Mg Sb Ba Sb Mg Mg Sb Ba Sb Mg Mg Sb Ba Sb Mg Mg Sb Ba Sb Mg Mg Sb Ba Sb Mg Mg Sb Ba Sb Mg Mg Sb Ba Sb Mg Mg Sb Ba Sb Mg Mg Sb Ba Sb Mg", "substrate_atoms": 88, "positions_from_the_learned_potential_A": [[-8.61, -5.65, 8.13], [-6.45, -4.37, 7.4], [-6.45, -3.05, 9.71], [-8.6, -1.53, 9.83], [-8.61, -6.07, 11.98], [-6.45, -4.53, 11.93], [-6.46, -3.04, 14.1], [-8.61, -1.52, 14.1], [-4.3, -0.0, 16.25], [-6.46, -4.57, 16.25], [-6.46, -3.04, 18.41], [-4.3, -1.52, 18.41], [-8.61, -6.09, 20.56], [-6.46, -4.57, 20.56], [-6.46, -3.04, 22.71], [-8.61, -1.52, 22.71], [-8.63, -6.12, 24.9], [-6.46, -4.61, 24.84], [-6.47, -3.08, 26.96], [-8.61, -1.55, 27.06], [-8.68, -5.8, 29.13], [-6.42, -4.52, 29.12], [-4.3, -5.65, 8.13], [-2.15, -4.37, 7.4], [-2.14, -3.05, 9.71], [-4.3, -1.53, 9.83], [-4.3, -6.07, 11.98], [-2.15, -4.53, 11.93], [-2.15, -3.04, 14.1], [-4.3, -1.52, 14.1], [-0.0, -0.0, 16.25], [-2.15, -4.57, 16.25], [-2.15, -3.04, 18.41], [-8.61, -1.52, 18.41], [-4.3, -6.09, 20.56], [-2.15, -4.57, 20.56], [-2.15, -3.04, 22.71], [-4.3, -1.52, 22.71], [-4.28, -6.09, 24.86], [-2.15, -4.56, 24.84], [-2.18, -3.05, 26.97], [-4.34, -1.54, 26.91], [-4.32, -6.15, 29.15], [-2.28, -4.43, 29.16], [-8.61, -11.74, 8.13], [-6.45, -10.45, 7.4], [-6.45, -9.14, 9.71], [-8.6, -7.62, 9.83], [-8.61, -12.15, 11.98], [-6.45, -10.62, 11.93], [-6.46, -9.13, 14.1], [-8.61, -7.61, 14.1], [-4.3, -6.09, 16.25], [-6.46, -10.65, 16.25], [-6.46, -9.13, 18.41], [-4.3, -7.61, 18.41], [-4.3, 0.0, 20.56], [-6.46, -10.65, 20.56], [-6.46, -9.13, 22.71], [-8.61, -7.61, 22.71], [-8.61, -12.14, 24.79], [-6.46, -10.64, 24.86], [-6.48, -9.03, 26.94], [-8.67, -7.59, 27.12], [-8.63, -11.82, 28.65], [-6.43, -10.57, 29.04], [-4.3, -11.74, 8.13], [-10.76, -10.45, 7.4], [-10.75, -9.14, 9.71], [-4.3, -7.62, 9.83], [-4.3, -12.15, 11.98], [-10.76, -10.62, 11.93], [-10.76, -9.13, 14.1], [-4.3, -7.61, 14.1], [-8.61, -6.09, 16.25], [-10.76, -10.65, 16.25], [-10.76, -9.13, 18.41], [-8.61, -7.61, 18.41], [0.0, 0.0, 20.56], [-10.76, -10.65, 20.56], [-10.76, -9.13, 22.71], [-4.3, -7.61, 22.71], [-0.02, -0.02, 24.89], [-10.78, -10.67, 24.86], [-10.76, -9.21, 27.03], [-4.26, -7.65, 27.01], [-4.3, -12.11, 29.14], [-10.77, -10.5, 29.39], [-8.84, -10.22, 53.08], [-10.28, -7.79, 52.62], [-7.4, -7.78, 50.37], [-8.85, -10.22, 48.25], [-10.29, -7.78, 47.4], [-8.84, -10.22, 45.37], [-10.28, -7.78, 44.52], [-7.41, -7.78, 42.38], [-8.85, -10.22, 40.25], [-10.29, -7.78, 39.4], [-8.84, -10.22, 37.37], [-10.28, -7.78, 36.52], [-7.4, -7.76, 34.43], [-8.83, -10.24, 32.67], [-10.3, -8.24, 31.37], [-0.23, -0.48, 53.08], [-5.97, -10.22, 52.62], [-11.71, -10.22, 50.37], [-0.24, -0.48, 48.25], [-5.98, -10.22, 47.4], [-0.23, -0.48, 45.37], [-5.98, -10.22, 44.52], [-11.72, -10.22, 42.38], [-0.24, -0.48, 40.25], [-5.98, -10.22, 39.4], [-0.23, -0.48, 37.37], [-5.98, -10.22, 36.52], [-11.76, -10.2, 34.4], [-0.27, -0.56, 32.01], [-6.16, -10.09, 31.54], [-8.84, -5.35, 53.08], [-1.67, -2.92, 52.62], [-7.4, -2.91, 50.37], [-8.85, -5.35, 48.25], [-1.68, -2.91, 47.4], [-8.84, -5.35, 45.37], [-1.67, -2.91, 44.52], [-7.41, -2.91, 42.38], [-8.85, -5.35, 40.25], [-1.68, -2.91, 39.4], [-8.84, -5.35, 37.37], [-1.67, -2.91, 36.52], [-7.45, -2.91, 34.37], [-8.92, -5.61, 32.18], [-1.85, -3.1, 31.38], [-4.53, -2.91, 53.08], [-5.97, -0.48, 52.62], [-3.1, -0.48, 50.37], [-4.54, -2.91, 48.25], [-5.98, -0.48, 47.4], [-4.53, -2.91, 45.37], [-5.98, -0.48, 44.52], [-3.11, -0.48, 42.38], [-4.54, -2.91, 40.25], [-5.98, -0.48, 39.4], [-4.53, -2.91, 37.37], [-5.98, -0.48, 36.52], [-3.07, -0.5, 34.43], [-4.58, -2.77, 32.4], [-5.96, -0.34, 31.63], [-4.53, -7.78, 53.08], [-5.97, -5.35, 52.62], [-3.1, -5.35, 50.37], [-4.54, -7.78, 48.25], [-5.98, -5.35, 47.4], [-4.53, -7.78, 45.37], [-5.98, -5.35, 44.52], [-3.11, -5.35, 42.38], [-4.54, -7.78, 40.25], [-5.98, -5.35, 39.4], [-4.53, -7.78, 37.37], [-5.98, -5.35, 36.52], [-3.14, -5.35, 34.33], [-4.52, -7.64, 31.84], [-6.1, -5.05, 31.62]], "relaxed_positions_A": [[-8.61, -5.65, 8.13], [-6.45, -4.37, 7.4], [-6.45, -3.05, 9.71], [-8.6, -1.53, 9.83], [-8.61, -6.07, 11.98], [-6.45, -4.53, 11.93], [-6.46, -3.04, 14.1], [-8.61, -1.52, 14.1], [-4.3, 0.0, 16.25], [-6.46, -4.57, 16.25], [-6.46, -3.04, 18.41], [-4.3, -1.52, 18.41], [-8.61, -6.09, 20.56], [-6.46, -4.57, 20.56], [-6.46, -3.04, 22.71], [-8.61, -1.52, 22.71], [-8.63, -6.12, 24.91], [-6.47, -4.61, 24.83], [-6.46, -3.08, 26.96], [-8.6, -1.55, 27.07], [-8.68, -5.79, 29.15], [-6.42, -4.5, 29.13], [-4.3, -5.65, 8.13], [-2.15, -4.37, 7.4], [-2.14, -3.05, 9.71], [-4.3, -1.53, 9.83], [-4.3, -6.07, 11.98], [-2.15, -4.53, 11.93], [-2.15, -3.04, 14.1], [-4.3, -1.52, 14.1], [0.0, 0.0, 16.25], [-2.15, -4.57, 16.25], [-2.15, -3.04, 18.41], [-8.61, -1.52, 18.41], [-4.3, -6.09, 20.56], [-2.15, -4.57, 20.56], [-2.15, -3.04, 22.71], [-4.3, -1.52, 22.71], [-4.29, -6.08, 24.87], [-2.15, -4.56, 24.84], [-2.18, -3.04, 26.99], [-4.34, -1.52, 26.93], [-4.35, -6.16, 29.17], [-2.3, -4.44, 29.16], [-8.61, -11.74, 8.13], [-6.45, -10.45, 7.4], [-6.45, -9.14, 9.71], [-8.6, -7.62, 9.83], [-8.61, -12.15, 11.98], [-6.45, -10.62, 11.93], [-6.46, -9.13, 14.1], [-8.61, -7.61, 14.1], [-4.3, -6.09, 16.25], [-6.46, -10.65, 16.25], [-6.46, -9.13, 18.41], [-4.3, -7.61, 18.41], [-4.3, 0.0, 20.56], [-6.46, -10.65, 20.56], [-6.46, -9.13, 22.71], [-8.61, -7.61, 22.71], [-8.61, -12.14, 24.81], [-6.46, -10.64, 24.86], [-6.48, -9.03, 26.95], [-8.68, -7.59, 27.13], [-8.64, -11.81, 28.69], [-6.42, -10.57, 29.04], [-4.3, -11.74, 8.13], [-10.76, -10.45, 7.4], [-10.75, -9.14, 9.71], [-4.3, -7.62, 9.83], [-4.3, -12.15, 11.98], [-10.76, -10.62, 11.93], [-10.76, -9.13, 14.1], [-4.3, -7.61, 14.1], [-8.61, -6.09, 16.25], [-10.76, -10.65, 16.25], [-10.76, -9.13, 18.41], [-8.61, -7.61, 18.41], [0.0, 0.0, 20.56], [-10.76, -10.65, 20.56], [-10.76, -9.13, 22.71], [-4.3, -7.61, 22.71], [-0.02, -0.03, 24.9], [-10.78, -10.67, 24.84], [-10.76, -9.22, 27.02], [-4.26, -7.64, 27.0], [-4.3, -12.1, 29.16], [-10.77, -10.46, 29.38], [-8.82, -10.22, 53.12], [-10.27, -7.79, 52.65], [-7.39, -7.79, 50.4], [-8.84, -10.22, 48.28], [-10.28, -7.79, 47.43], [-8.83, -10.22, 45.4], [-10.27, -7.78, 44.55], [-7.4, -7.79, 42.42], [-8.84, -10.22, 40.28], [-10.28, -7.79, 39.43], [-8.83, -10.22, 37.4], [-10.27, -7.78, 36.55], [-7.4, -7.77, 34.46], [-8.82, -10.26, 32.67], [-10.3, -8.24, 31.38], [-0.22, -0.48, 53.12], [-5.96, -10.22, 52.65], [-11.7, -10.22, 50.4], [-0.23, -0.48, 48.28], [-5.97, -10.22, 47.43], [-0.22, -0.48, 45.4], [-5.97, -10.22, 44.55], [-11.71, -10.22, 42.42], [-0.23, -0.48, 40.28], [-5.97, -10.22, 39.43], [-0.22, -0.48, 37.4], [-5.97, -10.22, 36.55], [-11.74, -10.21, 34.44], [-0.26, -0.57, 32.01], [-6.16, -10.08, 31.53], [-8.82, -5.35, 53.12], [-1.66, -2.92, 52.65], [-7.39, -2.92, 50.4], [-8.84, -5.35, 48.28], [-1.67, -2.92, 47.43], [-8.83, -5.35, 45.4], [-1.66, -2.91, 44.55], [-7.4, -2.92, 42.42], [-8.84, -5.35, 40.28], [-1.67, -2.92, 39.43], [-8.83, -5.35, 37.4], [-1.66, -2.91, 36.55], [-7.44, -2.91, 34.42], [-8.91, -5.61, 32.19], [-1.84, -3.11, 31.39], [-4.52, -2.92, 53.12], [-5.96, -0.48, 52.65], [-3.09, -0.48, 50.4], [-4.53, -2.91, 48.28], [-5.97, -0.48, 47.43], [-4.52, -2.92, 45.4], [-5.97, -0.48, 44.55], [-3.1, -0.48, 42.42], [-4.53, -2.91, 40.28], [-5.97, -0.48, 39.43], [-4.52, -2.92, 37.4], [-5.97, -0.48, 36.55], [-3.06, -0.51, 34.47], [-4.56, -2.78, 32.43], [-5.94, -0.38, 31.69], [-4.52, -7.79, 53.12], [-5.96, -5.35, 52.65], [-3.09, -5.35, 50.4], [-4.53, -7.79, 48.28], [-5.97, -5.35, 47.43], [-4.52, -7.79, 45.4], [-5.97, -5.35, 44.55], [-3.1, -5.35, 42.42], [-4.53, -7.79, 40.28], [-5.97, -5.35, 39.43], [-4.52, -7.79, 37.4], [-5.97, -5.35, 36.55], [-3.13, -5.35, 34.37], [-4.52, -7.63, 31.85], [-6.09, -5.04, 31.63]], "largest_force_eV_per_A": 0.031}, "notes_on_the_results": {"warnings": ["r²SCAN all but closes InAs's gap, so its edges are less sure."]}, "run_times": ["structure search with the learned potential PET-MAD and D3 (163 atoms): 368 s on 16 vCPUs (AMD EPYC).", "r²SCAN+rVV10 potentials and edges of a bulk crystal in our DFT code, 2 runs (2 to 5 atoms): 4 to 6 s each on 16 vCPUs (AMD EPYC).", "HSE06 band edges of a bulk crystal in our DFT code, 2 runs (2 to 5 atoms): 6 to 8 s each on 16 vCPUs (AMD EPYC).", "r²SCAN+rVV10 relaxation of a slab in our DFT code, 3 runs (75 to 163 atoms): 44 to 707 s each on 16 vCPUs (AMD EPYC, Intel Xeon).", "r²SCAN+rVV10 single point of a slab in our DFT code, 3 runs (75 to 163 atoms): 72 to 405 s each on 16 vCPUs (Intel Xeon)."]}